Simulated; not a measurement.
{"property": "local vibrational modes of a defect", "host": "silicon", "formula": "Si", "defect": "B on a site of Si paired with S on a site of Si", "symbol": "B_Si–S_Si", "charge": "0", "space_group_of_the_host": "Fd-3m", "series": ["Local modes of B on a site of Si paired with another defect, in silicon", "Local modes of B_Si–S_Si in silicon, by charge", "Local modes of B_Si–S_Si(0) across hosts"], "method": "Every value is calculated by DFT, and not measured, in the plane-wave PAW program VASP 6.6.1, and is in the meta-GGA r²SCAN unless it's under another method's name. The cell has 216 sites, on the lattice of r²SCAN in our DFT code, with one mean-value k-point, a cutoff of 500 eV and the PAW files B_GW, S_GW and Si. Each run began with a rough one in PBEsol. The form and spin that it starts from were the lowest at this charge in HSE06, in a search of many sites, shapes and spins in our DFT code, on an earlier build, in which this charge is stable for some Fermi levels. That leaves out states whose carrier spreads into the host's bands. Such a search misses a lower form in about 4% of cases. r²SCAN relaxed that start, and moved each light atom (B#1 and S#2) by ±0.02 Å along three axes. The other force constants began as the perfect supercell's in r²SCAN, with guessed springs for new bonds. Those that a local mode needs were then calculated, by further moves along it, until at least 95% of it lay along calculated moves. That analysis is by our own code. To compare methods, r²SCAN, the screened hybrid HSE06 and the GGAs PBEsol and RPBE were each set to relax the defect in a cell of 64 sites with one k-point, and to move it there along the highest of those modes, up to three (only the highest of a degenerate set), allowing for a small change in their shape. All keep that one lattice. Each method's own would change its values. There is no dispersion term, spin–orbit coupling, temperature or zero-point expansion of the lattice.", "lab_check": "For modes of heavier atoms, r²SCAN passed a check against 45 measured lines in semiconductors, with none in an oxide. It found no mode for one. Its harmonic values of the rest were 2.0% off on average and 9% at worst, and its changes between defects in one host were 8% off, with the right sign in 269 of the 270 that were over 3%. HSE06 was about 2% off, and PBEsol and RPBE 3 to 4% too low. Over both H and heavier atoms, 45 isotope shifts were 4.6% off. Most of the measured lines were read in abstracts, reviews and tables, and no mode in a gap of the host's bands was among them.", "known_error": "In four defects in silicon, a 2×2×2 k-mesh changed the local modes in this cell by at most 1.3%. But it changed the two of H beside Pt by 6% and 25%, and H beside Ag didn't converge on it, so a defect with a deep level and a soft bond can be much further off. Harder PAW files at 950 eV changed 115 defects' modes by 0.5% on average and 7% at most. Moving every atom changed three defects' by at most 0.2%. A mode near a band's edge can count as local in one cell and not in another, and one can be missed if it's weakly localised, above all in a gap, or if it lies mostly on a displaced neighbour. Under 1,000 cm⁻¹ HSE06's values, which come from its forces, are now and then rough. ", "definitions": "A local mode here lies outside the perfect crystal's phonon bands (over 1% above their top, or in a gap and 2.5% clear of them), and has at least 30% of its kinetic energy on the light atoms and their neighbours. The defect's other atoms may have modes of their own, which are given apart, and only where they were calculated and lie over 2% above the bands. The point group is that of the atoms within about 3 Å of the defect, to 0.05 Å. Modes that it makes degenerate are given as one, at their mean, since the cell's shape and its k-points can split them, and can lower the point group too. Wavenumbers are harmonic unless they're called anharmonic, and are for each element's commonest isotope. Whether a mode shows in infrared absorption or Raman scattering isn't calculated. A light atom's force constants and own wavenumbers are with every other atom held, along its three principal axes, and aren't lines of a spectrum. Its quartiles are those of the wavenumbers among which its kinetic energy along that axis is shared once all atoms move. Inside the host's bands these are rough, since they rest mostly on the perfect crystal's force constants, and are no sharp lines. A small v is a vacancy.", "structure_in_r²SCAN": {"shape": "One B lies 0.55 Å from a 4-fold site of Si, with 3 Si at 2.01 to 2.02 Å. One S lies on a 4-fold site of Si, with 3 Si at 2.33 Å. Those two atoms are 3.05 Å apart.", "point_group": "C3v", "atoms_Å": {"B#1": "0.000 0.000 0.000", "S#2": "1.758 -1.770 -1.759", "Si#3": "-0.964 0.953 -1.490", "Si#4": "1.490 0.954 0.963", "Si#5": "-0.962 -1.497 0.961", "Si#6": "3.071 -0.368 -3.071", "Si#7": "3.079 -3.086 -0.358", "Si#8": "0.358 -3.087 -3.080"}, "largest_force_left_eV/Å": 0.008}, "electrons_in_r²SCAN": {"net_spin_μB": 1, "moments_in_the_atoms'_spheres_μB": {"B#1": 0.17}, "least_gap_within_one_spin_at_the_k_point_eV": 0.39, "energies_of_other_net_spins_above_it_unrelaxed_with_64_sites_and_one_k_point_eV": {"3 μB": 1.32}}, "top_of_the_host's_phonon_bands_in_r²SCAN": "519 cm⁻¹, from the force constants of a perfect cell of 216 sites.", "local_modes": [{"r²SCAN_wavenumber_cm⁻¹": 705, "degeneracy": 2, "split_in_this_cell_into_cm⁻¹": [711, 700], "lies": "36% above the host's phonon bands", "shares_of_its_kinetic_energy": {"B#1": 0.79, "Si#3": 0.07, "Si#4": 0.07, "Si#5": 0.07}, "isotopes_in_r²SCAN": [{"change": "¹⁰B in place of ¹¹B at B#1", "wavenumber_cm⁻¹": 733, "shift_cm⁻¹": 27.3}], "by_method_with_64_sites_and_one_k_point_cm⁻¹": {"r²SCAN": 716, "HSE06": 722, "PBEsol": 705, "RPBE": 712}, "methods'_range_as_%_of_their_mean": 2.3}], "light_atoms_in_r²SCAN": [{"atom": "B#1", "neighbours_Å": {"Si#3": 2.014, "Si#4": 2.014, "Si#5": 2.022}, "principal_axes": [{"axis": "0.71 0.00 0.71", "force_constant_eV/Å²": 16.8, "own_wavenumber_cm⁻¹": 644, "quartiles_cm⁻¹": [710, 710, 710]}, {"axis": "-0.40 -0.82 0.40", "force_constant_eV/Å²": 16.3, "own_wavenumber_cm⁻¹": 634, "quartiles_cm⁻¹": [700, 700, 700]}, {"axis": "-0.58 0.57 0.58", "force_constant_eV/Å²": 3.98, "own_wavenumber_cm⁻¹": 314, "quartiles_cm⁻¹": [270, 310, 350]}]}, {"atom": "S#2", "neighbours_Å": {"Si#6": 2.325, "Si#7": 2.333, "Si#8": 2.333}, "principal_axes": [{"axis": "-0.42 -0.80 0.43", "force_constant_eV/Å²": 8.7, "own_wavenumber_cm⁻¹": 272, "quartiles_cm⁻¹": [190, 290, 320]}, {"axis": "0.71 0.00 0.71", "force_constant_eV/Å²": 8.4, "own_wavenumber_cm⁻¹": 267, "quartiles_cm⁻¹": [190, 280, 310]}, {"axis": "-0.57 0.60 0.57", "force_constant_eV/Å²": 4.43, "own_wavenumber_cm⁻¹": 194, "quartiles_cm⁻¹": [140, 160, 220]}]}], "bonds_by_method_with_64_sites_and_one_k_point_Å": {"mean from B#1 to Si#3, Si#4 and Si#5": {"r²SCAN": 2.023, "HSE06": 2.024, "PBEsol": 2.025, "RPBE": 2.027}, "mean from S#2 to Si#6, Si#7 and Si#8": {"r²SCAN": 2.337, "HSE06": 2.333, "PBEsol": 2.35, "RPBE": 2.353}}, "host_crystal": {"primitive_cell_Å": ["0.0000 2.7221 -2.7221", "-2.7221 -2.7221 0.0000", "0.0000 2.7221 2.7221"], "supercell_matrices": {"216 sites": [[-3, -6, -3], [-3, 0, 3], [-3, 0, -3]], "64 sites": [[-2, -4, -2], [-2, 0, 2], [-2, 0, -2]]}}, "run_times": ["r²SCAN relaxation, force constants and local modes, in VASP, in the main cell (216 atoms): 7,253 s on 32 vCPUs (Intel Xeon).", "r²SCAN relaxation and displacements, in VASP, in the small cell (64 atoms): 269 s on 16 vCPUs (AMD EPYC).", "HSE06 relaxation and displacements, in VASP, in the small cell (64 atoms): 522 s on 32 vCPUs (AMD EPYC).", "PBEsol relaxation and displacements, in VASP, in the small cell (64 atoms): 126 s on 16 vCPUs (Intel Xeon).", "RPBE relaxation and displacements, in VASP, in the small cell (64 atoms): 149 s on 16 vCPUs (AMD EPYC).", "r²SCAN single point at another spin, in VASP, in the small cell (64 atoms): 75 s on 16 vCPUs (AMD EPYC)."]}